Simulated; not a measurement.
{"material": "amorphous Si₇₉Al₂₁ oxynitride with 34% N", "family": "silicate, aluminate and oxynitride glasses", "design": {"Al": 21, "Mg": 0, "Sr": 0, "La": 0, "Y": 0, "Sc": 0, "Ta": 0, "Ti": 0, "nitrogen": 34}, "nominal_atomic_percent": {"Si": 30.16, "Al": 8.02, "O": 40.81, "N": 21.02}, "method": "One small cell of this glass, which a learned potential quenched from the melt. r²SCAN in the DFT code relaxed the atoms without spin, in a cell whose volume the potential had set, and HSE06 was run on the result. A gap lies between a cell's highest filled and lowest empty levels at Γ, so tail and defect states count. The formation energy is from the elements' crystals and O₂ and N₂ molecules, with no correction. The quench is many orders of magnitude faster than any real melt's, and the glass has no hydrogen or pores, so a deposited film may be denser or lighter. This composition may crystallise, unmix or lose nitrogen when it is really melted.", "check_against_measurements": "None of these values has been checked against measurements.", "atoms_in_the_cell": {"Al": 6, "N": 16, "O": 31, "Si": 23}, "shows_crystalline_order": false, "formation_energy_ev_per_atom": -2.208, "r2scan_gap_ev": 3.645, "hse06_gap_ev": 4.62, "relaxation": {"converged": true, "steps": 11, "energy_change_ev": -0.108, "largest_force_left_ev_per_angstrom": 0.039}, "structure_from_the_learned_potential": {"cubic_cell_side_angstrom": 9.883, "positions_angstrom": {"Al": [[7.709, 6.825, 9.176], [7.064, 7.906, 2.436], [3.317, 5.023, 2.157], [2.459, 7.929, 1.255], [7.001, 0.009, 0.097], [4.625, 2.203, 2.713]], "N": [[7.601, 8.589, 8.89], [4.214, 5.568, 8.2], [9.697, 5.533, 2.418], [5.539, 5.428, 5.46], [9.111, 0.533, 7.527], [2.756, 3.434, 8.834], [4.014, 0.057, 7.584], [4.012, 9.361, 5.244], [1.447, 5.85, 7.765], [2.261, 5.939, 0.77], [3.136, 8.077, 9.437], [7.574, 6.216, 3.408], [0.272, 2.75, 7.921], [7.635, 1.761, 9.629], [0.623, 8.035, 1.326], [5.68, 7.967, 3.595]], "O": [[6.892, 5.868, 7.963], [5.195, 7.629, 6.894], [6.807, 9.502, 6.426], [7.082, 6.772, 1.026], [2.954, 0.947, 0.121], [1.669, 0.915, 6.212], [7.53, 4.23, 0.996], [4.992, 3.319, 6.945], [3.519, 3.206, 1.627], [9.171, 6.006, 0.058], [4.382, 0.549, 2.912], [4.172, 3.086, 4.419], [1.856, 8.224, 6.563], [5.432, 3.377, 9.506], [1.636, 2.443, 3.809], [2.08, 3.749, 6.125], [5.288, 9.727, 0.178], [2.412, 4.903, 3.651], [9.135, 7.758, 6.959], [0.362, 0.498, 2.638], [1.112, 2.658, 1.192], [8.935, 4.424, 4.923], [7.973, 9.272, 1.695], [9.205, 1.891, 5.328], [9.878, 0.533, 0.117], [6.139, 2.346, 1.954], [3.131, 8.162, 2.801], [8.927, 2.713, 2.972], [4.932, 5.424, 2.769], [0.326, 6.575, 5.061], [6.752, 2.957, 4.809]], "Si": [[0.715, 7.055, 6.611], [5.188, 9.181, 6.516], [4.277, 8.99, 3.593], [1.523, 3.995, 7.689], [5.515, 6.1, 7.146], [5.787, 6.247, 3.896], [0.211, 1.54, 6.626], [9.66, 9.475, 1.417], [3.888, 9.629, 9.261], [5.43, 3.706, 5.431], [9.205, 5.768, 4.055], [0.539, 2.113, 2.643], [2.749, 9.592, 6.39], [6.694, 2.919, 0.568], [0.545, 6.347, 1.108], [2.82, 6.432, 8.898], [8.145, 9.046, 7.393], [8.373, 2.969, 4.495], [9.164, 1.551, 8.914], [4.384, 3.865, 8.396], [8.091, 5.548, 1.681], [2.486, 3.602, 4.564], [2.554, 2.503, 0.401]]}}, "structure_relaxed_by_dft": {"cubic_cell_side_angstrom": 9.883, "positions_angstrom": {"Al": [[7.799, 6.815, 9.143], [7.081, 7.921, 2.44], [3.295, 5.03, 2.164], [2.446, 7.908, 1.269], [6.993, 0.003, 0.092], [4.619, 2.203, 2.712]], "N": [[7.608, 8.587, 8.893], [4.235, 5.566, 8.231], [9.622, 5.581, 2.375], [5.518, 5.438, 5.486], [9.112, 0.523, 7.51], [2.753, 3.43, 8.835], [4.008, 0.054, 7.593], [4.01, 9.326, 5.253], [1.469, 5.842, 7.732], [2.256, 5.954, 0.779], [3.134, 8.073, 9.45], [7.522, 6.182, 3.448], [0.266, 2.746, 7.911], [7.628, 1.758, 9.633], [0.611, 8.022, 1.313], [5.68, 7.965, 3.583]], "O": [[6.916, 5.864, 7.954], [5.187, 7.635, 6.949], [6.805, 9.493, 6.427], [7.181, 6.783, 1.034], [2.952, 0.943, 0.142], [1.674, 0.919, 6.205], [7.527, 4.243, 0.998], [4.992, 3.293, 6.955], [3.509, 3.207, 1.635], [9.293, 6.013, 9.746], [4.378, 0.551, 2.913], [4.178, 3.095, 4.424], [1.841, 8.239, 6.583], [5.42, 3.373, 9.517], [1.655, 2.431, 3.79], [2.065, 3.727, 6.119], [5.281, 9.724, 0.189], [2.4, 4.901, 3.665], [9.122, 7.737, 6.957], [0.381, 0.49, 2.619], [1.101, 2.653, 1.188], [8.962, 4.439, 4.909], [7.976, 9.292, 1.694], [9.234, 1.913, 5.325], [0.006, 0.533, 0.099], [6.13, 2.357, 1.953], [3.132, 8.156, 2.803], [8.935, 2.713, 2.978], [4.913, 5.431, 2.783], [0.332, 6.603, 5.037], [6.767, 2.988, 4.818]], "Si": [[0.71, 7.066, 6.604], [5.189, 9.178, 6.53], [4.268, 8.986, 3.598], [1.512, 3.998, 7.69], [5.529, 6.117, 7.176], [5.759, 6.254, 3.923], [0.22, 1.529, 6.626], [9.668, 9.468, 1.394], [3.884, 9.623, 9.268], [5.428, 3.716, 5.45], [9.206, 5.791, 4.05], [0.541, 2.1, 2.64], [2.755, 9.597, 6.398], [6.695, 2.918, 0.562], [0.495, 6.341, 1.027], [2.831, 6.434, 8.91], [8.14, 9.033, 7.391], [8.39, 2.986, 4.501], [9.155, 1.542, 8.902], [4.383, 3.868, 8.399], [7.979, 5.531, 1.798], [2.484, 3.591, 4.563], [2.55, 2.496, 0.411]]}}, "run_times": ["a learned potential's quench at 7 K/ps in LAMMPS, 4 melts to a run, 4 runs (398 to 401 atoms): 4,924 to 5,042 s each on 4 vCPUs (AMD EPYC).", "a learned potential's quench of 6 small cells in LAMMPS (81 atoms): 218 s on 4 vCPUs (AMD EPYC).", "r²SCAN relaxation, 6 runs (76 to 81 atoms): 21 to 52 s each on 16 vCPUs (AMD EPYC, Intel Xeon).", "r²SCAN single point, 6 runs (76 to 81 atoms): 7 to 10 s each on 16 vCPUs (AMD EPYC, Intel Xeon).", "HSE06 single point, 6 runs (76 to 81 atoms): 13 to 21 s each on 16 vCPUs (AMD EPYC)."]}